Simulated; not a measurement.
{"formula": "La3MgGaSe7", "space_group": "P6_3", "property": "Bader charges", "method": {"name": "r²SCAN+rVV10, with Bader's analysis of the density", "program": "our DFT code", "known_error": "In our tests on over 100 crystals, our DFT code's and VASP's mean charges of an element differed by 0.01 e in the median, and by about 0.3 e at most, in perchlorates, where our DFT code's match a calculation with all the electrons."}, "notes": ["Sites are numbered by element in the order of the structure's list, and are given only where an element's atoms differ by 0.05 e or more.", "A Bader charge is not an oxidation state: in a salt it's usually smaller, and in an alloy it also counts how the atoms share the space.", "Our own script averages the atoms' charges, and gives any maximum of the density on a bond between two like atoms of a non-metal or metalloid to those atoms.", "The remaining notes are on the crystal's structure and ground state.", "The gap in r²SCAN+rVV10 is typically 20 to 30% too narrow, by our tests."], "structure": {"cell": {"a": 10.57, "c": 6.396}, "sites": [["La", "6c", 0.1498, 0.3763, 0], ["Mg", "2a", 0, 0, 0.2074], ["Ga", "2b", "1/3", "2/3", 0.5859], ["Se", "2b", "1/3", "2/3", 0.2154], ["Se", "6c", 0.092, 0.5717, 0.7295], ["Se", "6c", 0.0978, 0.241, 0.4498]], "relaxed_in": "r²SCAN+rVV10", "starting_structure": "a guess, made by putting other elements into another crystal's structure, and relaxing or resizing it with learned potentials"}, "values": {"mean_charges_e": {"La": 1.87, "Mg": 1.67, "Ga": 1.08, "Se": -1.19}, "charges_of_unlike_sites_e": {"Se1": -1.06, "Se2": -1.03, "Se3": -1.4}, "mean_basin_volumes_Å3": {"La": 21.7, "Mg": 5.8, "Ga": 13.5, "Se": 32.2}}, "ground_state": {"method": "r²SCAN+rVV10", "program": "our DFT code", "energy_above_hull_meV_per_atom": 0, "magnetic_order": "none"}, "run_times": {"this_property": ["Our DFT code, r²SCAN+rVV10 single point with Bader charges (24 atoms, 96 k-points): 46 s on 16 vCPUs (AMD EPYC)."]}}